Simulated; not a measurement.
{"material": "P6₃/mmc Hf₂S(0001) on Pnma SrZrO₃(001)", "family": "metals on semiconductors and insulators", "design": {"substrate": "SrZrO3", "film": "Hf2S", "fit": 1}, "method": "One abrupt interface between two stoichiometric slabs in vacuum, at 0 K, with the film strained to the substrate. Indices are on the axes of each space group's standard setting. Each crystal was relaxed beforehand in r²SCAN+rVV10 in VASP. The learned potential PET-MAD ranked its faces and endings, and with D3 chose the arrangement, and but for magnetic metals and some other magnets set the film's thinning and inner displacements and each slab's far face, which DFT holds as they are. r²SCAN+rVV10 in our DFT code (PAW, 480 eV, dipole correction) relaxed up to 6 Å on each side of the interface, and the same atoms of each slab alone, for up to three pairs of endings. The values are those of the pair with the highest work of separation less the cost of its two cuts, which is the potential's less what the bare slabs gain in DFT. Band edges are those of the unstrained bulk crystals in HSE06, plus any spin–orbit shift from r²SCAN in VASP, lined up by the atoms' potentials in each slab's middle, and followed to the interface along any field there.", "check_against_measurements": {"summary": "The barriers were compared with published measurements on 249 pairs, whatever face was measured and with a pair's two barriers related by its measured gap, and were 0.45 eV off for electrons and 0.53 for holes (root mean square), with the largest misses on wide gaps. Their differences between two substrates under one metal beat predicting none, though for electrons only narrowly without the gaps of over 5 eV, but those between two metals on one substrate didn't: they were 0.44 eV off against 0.38, though 70% of those measured at 0.2 eV or more had the right sign. The works were compared with those of 62 pairs, mostly from liquid drops on ceramics or glass and then raised by 28% (the median by which the solid metals' calculated surface energies exceed their liquids' measured surface tensions), and were 0.76 J/m² too high on average, most of all on nitrides, SiC and diamond, and their differences were worse than predicting none (1.04 against 0.54 J/m²). The dipole is unchecked. Where two metals' barriers were calculated to differ by 0.65 eV or more, the measured difference was typically a third of that, so a ranking of metals is the calculation's, and may not hold in real contacts. The 25 electron barriers that were calculated at 0.6 eV or less, with 1.5 eV or more for holes, were 0.5 eV too low on average. About a fifth of the library was added after this comparison: most of its magnets, ordered alloys and semimetals, every crystal of over 24 atoms, and those with Pr, Nd or a noble gas. Eleven electron barriers with those metals, seven of them Cr's, were then 0.77 eV off, or 0.43 without Cr on BN, which was 2.2 eV too low. Three more were stopped unfinished.", "properties": {"electron barrier": {"bar": "missed, with an error in a change of substrate of 0.63 eV, against a bar of 0.40 and 1.31 for predicting no change", "least_change_taken_as_resolved": "0.65 eV"}, "hole barrier": {"bar": "missed, with an error in a change of substrate of 0.80 eV, against a bar of 0.40 and 1.71 for predicting no change", "least_change_taken_as_resolved": "0.8 eV"}}, "failed": {"a barrier's change between two metals on one substrate": "an error of 0.44 eV, against a bar of 0.40 and 0.38 for predicting no change", "work of separation": "an error in a change of 1.04 J/m², against a bar of 0.45 and 0.54 for predicting no change"}}, "known_limit": "Against measurements of liquid metals on crystals with a gap, this method's works of separation did worse than predicting no change. They are those of ideal, clean faces, and can be many times the measured ones, above all on diamond, SiC and nitrides.", "warnings": ["Nothing tests how far the two crystals would react in time, or whether this interface could be grown. Other faces, endings or oxygen contents can give very different values."], "caution": "Some of these results are doubtful; see the notes after them.", "substrate": {"formula": "SrZrO3", "space_group": "Pnma", "lattice_lengths_A": [5.826, 8.203, 5.782], "face": "(001)", "cells_in_the_ending": 1, "outer_planes_before_relaxing": "O, O at 0.4 Å, O at 1.2 Å, Sr₂Zr₂ at 1.7 Å (the cut goes through a plane of O₂, and leaves it partly filled, with O)", "on_the_relaxed_bare_face": "each element's outermost atom lies at a depth of 0.0 Å for O, 0.9 Å for Sr and 1.0 Å for Zr", "hse06_gap_eV": 5.3, "r2scan_rvv10_gap_without_spin_orbit_coupling_eV": 4.28, "spin_orbit_coupling_included": true, "bare_ionisation_energy_eV": 7.32, "bare_electron_affinity_eV": 2.01}, "film": {"formula": "Hf2S", "space_group": "P6_3/mmc", "lattice_lengths_A": [3.366, 3.366, 11.71], "face": "(0001)", "cells_in_the_ending": 1, "outer_planes_before_relaxing": "Hf, Hf at 2.3 Å", "on_the_relaxed_bare_face": "each element's outermost atom lies at a depth of 0.0 Å for Hf and 4.1 Å for S", "note": "The lattice lengths are the unstrained crystal's, and the bare levels the strained film's.", "bare_work_function_eV": 4.54}, "fit": "10 cells of Hf₂S(0001) on 2 of SrZrO₃(001), with [1-100] along [100], in 95.6 Å² and 200 atoms; the film is strained by −0.1% and −2.5% in the plane and +0.8% along its normal", "values": {"electron_barrier_eV": 0.38, "hole_barrier_eV": 4.93, "work_of_separation_J_per_m2": 2.49, "shortest_distance_across_A": 2.12, "interface_dipole_eV": 2.15}, "standard_errors": {"work_of_separation_J_per_m2": 0.09, "electron_barrier_eV": 0.03, "hole_barrier_eV": 0.03, "interface_dipole_eV": 0.17, "shortest_distance_across_A": 0.02}, "definitions": {"electron_barrier_eV": "The substrate's conduction edge less the Fermi level.", "hole_barrier_eV": "The Fermi level less the substrate's valence edge.", "work_of_separation_J_per_m2": "The energy to part the interface into two relaxed slabs, with the film still strained.", "shortest_distance_across_A": "The shortest distance between an atom of the substrate and one of the film.", "interface_dipole_eV": "How far joining raises the film's levels against the substrate's, from where a common vacuum level puts them.", "standard_errors": "Rough allowances for tied endings, a field in a slab, charge in r²SCAN's bands or a semimetal's gap on the k-mesh. They aren't statistical, and leave out the method's own error."}, "search": ["the learned potential PET-MAD, with D3's dispersion, relaxed 64 placings of 4 pairs of endings, and has a work of separation of 2.50 J/m² for this one", "SrZrO₃ ends, before relaxing and in one cell of its face, in O, O at 0.4 Å, O at 1.2 Å, Sr₂Zr₂ at 1.7 Å (the cut goes through a plane of O₂, and leaves it partly filled, with O)", "Hf₂S ends, before relaxing and in one cell of its face, in Hf, Hf at 2.3 Å"], "other_endings": ["in the same DFT with SrZrO₃ ending in O₂, O at 0.8 Å, Sr₂Zr₂ at 1.2 Å, O at 1.6 Å, which ranks 0.03 J/m² behind: electron barrier 0.32 eV, hole barrier 4.98 eV, dipole +2.50 eV and work of separation 2.32 J/m², with a bare ionisation energy of 7.03 eV for SrZrO₃ and Hf–O nearest across (its joined cell's furthest atom, of O, moved 2.19 Å; less sure, for charge in r²SCAN's own bands, a rearranged joined cell and the start of a reaction or of mixing)", "another pair of endings ties with the first, in this ranking or in the potential's alone, so its values could have come first"], "bonding": "shortest distance across 2.12 Å (Hf–O, the film's atom first); contacts within 1.17 times their covalent radii and 0.7 Å of both atoms' shortest: Hf–O 13.6 per nm² at 2.12–2.49 Å", "structure": {"cell_A": [[5.826, 0.0, 0.0], [0.0, 16.406, 0.0], [0.0, 0.0, 44.8]], "symbols": "O O O Sr Zr Zr Sr O O O O O O Sr Zr Zr Sr O O O O O O Sr Zr Zr Sr O O O O O O Sr Zr Zr Sr O O O O O O Sr Zr Zr Sr O O O O O O Sr Zr Zr Sr O O O O O O Sr Zr Zr Sr O O O O O O Sr Zr Zr Sr O O O O O O Sr Zr Zr Sr O O O O O O Sr Zr Zr Sr O O O O O O Sr Zr Zr Sr O O O O O O Sr Zr Zr Sr O O O O O O Sr Zr Zr Sr O O O O O O Sr Zr Zr Sr O O O S Hf Hf S Hf Hf S Hf Hf S Hf Hf S Hf Hf S Hf Hf S Hf Hf S Hf Hf S Hf Hf S Hf Hf S Hf Hf S Hf Hf S Hf Hf S Hf Hf S Hf Hf S Hf Hf S Hf Hf S Hf Hf S Hf Hf S Hf Hf", "substrate_atoms": 140, "positions_from_the_learned_potential_A": [[3.85, 0.06, 6.79], [1.86, 4.0, 6.91], [0.12, 6.17, 7.47], [2.95, 2.09, 7.84], [5.5, 16.35, 7.82], [0.2, 4.14, 7.9], [2.79, 6.2, 7.75], [5.69, 2.05, 8.03], [4.08, 4.37, 8.99], [4.4, 7.76, 9.38], [1.12, 4.29, 9.65], [1.45, 8.01, 9.25], [2.85, 2.05, 10.35], [5.74, 6.19, 10.75], [2.89, 16.4, 10.74], [2.96, 4.1, 10.73], [0.15, 2.05, 10.74], [2.91, 6.14, 11.17], [4.59, 3.79, 11.98], [4.59, 0.31, 11.98], [1.67, 3.79, 12.41], [1.67, 0.31, 12.41], [0.11, 6.15, 13.22], [3.09, 2.05, 13.6], [0.0, 0.0, 13.64], [0.0, 4.1, 13.64], [2.74, 6.15, 13.67], [5.72, 2.05, 14.06], [4.15, 4.41, 14.87], [4.15, 7.89, 14.87], [1.24, 4.41, 15.3], [1.24, 7.89, 15.3], [2.81, 2.05, 16.11], [5.65, 6.15, 16.49], [2.91, 0.0, 16.53], [2.91, 4.1, 16.53], [0.18, 2.05, 16.57], [3.02, 6.15, 16.95], [4.59, 3.79, 17.76], [4.59, 0.31, 17.76], [1.67, 3.79, 18.19], [1.67, 0.31, 18.19], [0.11, 6.15, 19.0], [3.09, 2.05, 19.39], [0.0, 0.0, 19.42], [0.0, 4.1, 19.42], [2.74, 6.15, 19.46], [5.72, 2.05, 19.84], [4.15, 4.41, 20.65], [4.15, 7.89, 20.65], [1.22, 4.38, 21.09], [1.21, 7.94, 21.14], [2.82, 2.05, 21.94], [5.66, 6.12, 22.28], [2.92, 0.01, 22.27], [2.92, 4.1, 22.26], [0.13, 2.06, 22.38], [3.04, 6.12, 22.57], [4.48, 3.85, 23.62], [4.52, 0.24, 23.67], [1.59, 3.86, 23.95], [1.67, 0.25, 24.0], [5.65, 6.11, 24.77], [3.1, 2.11, 24.94], [0.11, 16.4, 25.32], [0.08, 4.12, 25.29], [3.1, 6.04, 25.04], [5.47, 2.06, 25.55], [4.05, 4.08, 26.73], [0.96, 8.81, 27.04], [3.85, 8.26, 6.79], [1.86, 12.2, 6.91], [0.12, 14.37, 7.47], [2.95, 10.29, 7.84], [5.5, 8.14, 7.82], [0.2, 12.35, 7.9], [2.79, 14.41, 7.75], [5.69, 10.25, 8.03], [4.08, 12.57, 8.99], [4.4, 15.96, 9.38], [1.12, 12.5, 9.65], [1.45, 16.21, 9.25], [2.85, 10.25, 10.35], [5.74, 14.39, 10.75], [2.89, 8.2, 10.74], [2.96, 12.31, 10.73], [0.15, 10.25, 10.74], [2.91, 14.34, 11.17], [4.59, 11.99, 11.98], [4.59, 8.52, 11.98], [1.67, 11.99, 12.41], [1.67, 8.52, 12.41], [0.11, 14.36, 13.22], [3.09, 10.25, 13.6], [0.0, 8.2, 13.64], [0.0, 12.3, 13.64], [2.74, 14.36, 13.67], [5.72, 10.25, 14.06], [4.15, 12.62, 14.87], [4.15, 16.09, 14.87], [1.24, 12.62, 15.3], [1.24, 16.09, 15.3], [2.81, 10.25, 16.11], [5.65, 14.36, 16.49], [2.91, 8.2, 16.53], [2.91, 12.3, 16.53], [0.18, 10.25, 16.57], [3.02, 14.36, 16.95], [4.59, 11.99, 17.76], [4.59, 8.52, 17.76], [1.67, 11.99, 18.19], [1.67, 8.52, 18.19], [0.11, 14.36, 19.0], [3.09, 10.25, 19.39], [0.0, 8.2, 19.42], [0.0, 12.3, 19.42], [2.74, 14.36, 19.46], [5.72, 10.25, 19.84], [4.15, 12.62, 20.65], [4.15, 16.09, 20.65], [1.21, 12.56, 21.16], [1.22, 16.14, 21.12], [2.78, 10.25, 22.15], [5.66, 14.39, 22.3], [2.91, 8.14, 22.31], [2.93, 12.36, 22.31], [0.06, 10.23, 22.31], [3.04, 14.39, 22.57], [4.6, 12.08, 23.58], [4.61, 8.39, 23.58], [1.93, 12.41, 24.19], [1.9, 8.07, 24.15], [5.67, 14.35, 24.78], [3.04, 10.2, 24.91], [0.12, 8.19, 25.17], [0.18, 12.29, 25.11], [3.03, 14.56, 25.03], [0.39, 10.26, 24.78], [3.9, 13.65, 27.11], [1.21, 15.29, 26.91], [3.92, 13.69, 38.01], [2.0, 13.69, 36.45], [2.99, 15.33, 34.03], [3.97, 13.69, 32.26], [2.99, 15.32, 30.49], [2.01, 13.66, 28.15], [3.92, 0.56, 38.01], [2.0, 0.56, 36.45], [2.99, 2.21, 34.03], [4.0, 0.58, 32.23], [3.09, 2.22, 30.38], [2.04, 0.47, 28.1], [1.01, 15.33, 38.01], [4.91, 15.33, 36.45], [0.08, 0.57, 34.03], [1.06, 15.34, 32.24], [0.11, 0.58, 30.43], [4.95, 15.25, 28.12], [3.92, 3.85, 38.01], [2.0, 3.84, 36.45], [2.99, 5.49, 34.03], [4.01, 3.85, 32.2], [3.02, 5.51, 30.44], [2.18, 3.93, 27.99], [1.01, 2.2, 38.01], [4.91, 2.2, 36.45], [0.08, 3.85, 34.03], [1.11, 2.21, 32.2], [0.14, 3.83, 30.4], [5.12, 2.21, 27.75], [3.92, 7.13, 38.01], [2.0, 7.13, 36.45], [2.99, 8.77, 34.03], [3.97, 7.13, 32.26], [2.96, 8.79, 30.5], [1.9, 7.24, 28.15], [1.01, 5.49, 38.01], [4.91, 5.48, 36.45], [0.08, 7.13, 34.03], [1.08, 5.47, 32.23], [0.07, 7.13, 30.51], [4.98, 5.5, 28.11], [3.92, 10.41, 38.01], [2.0, 10.41, 36.45], [2.99, 12.05, 34.03], [3.96, 10.41, 32.28], [2.94, 12.03, 30.53], [1.81, 10.42, 28.18], [1.01, 8.77, 38.01], [4.91, 8.77, 36.45], [0.08, 10.41, 34.03], [1.06, 8.77, 32.27], [0.03, 10.39, 30.53], [4.85, 8.74, 28.14], [1.01, 12.05, 38.01], [4.91, 12.05, 36.45], [0.08, 13.69, 34.03], [1.04, 12.05, 32.27], [0.06, 13.67, 30.5], [4.75, 12.04, 28.17]], "relaxed_positions_A": [[3.85, 0.06, 6.79], [1.86, 4.0, 6.91], [0.12, 6.17, 7.47], [2.95, 2.09, 7.84], [5.5, 16.35, 7.82], [0.2, 4.14, 7.9], [2.79, 6.2, 7.75], [5.69, 2.05, 8.03], [4.08, 4.37, 8.99], [4.4, 7.76, 9.38], [1.12, 4.29, 9.65], [1.45, 8.01, 9.25], [2.85, 2.05, 10.35], [5.74, 6.19, 10.75], [2.89, 16.4, 10.74], [2.96, 4.1, 10.73], [0.15, 2.05, 10.74], [2.91, 6.14, 11.17], [4.59, 3.79, 11.98], [4.59, 0.31, 11.98], [1.67, 3.79, 12.41], [1.67, 0.31, 12.41], [0.11, 6.15, 13.22], [3.09, 2.05, 13.6], [0.0, 0.0, 13.64], [0.0, 4.1, 13.64], [2.74, 6.15, 13.67], [5.72, 2.05, 14.06], [4.15, 4.41, 14.87], [4.15, 7.89, 14.87], [1.24, 4.41, 15.3], [1.24, 7.89, 15.3], [2.81, 2.05, 16.11], [5.65, 6.15, 16.49], [2.91, 0.0, 16.53], [2.91, 4.1, 16.53], [0.18, 2.05, 16.57], [3.02, 6.15, 16.95], [4.59, 3.79, 17.76], [4.59, 0.31, 17.76], [1.67, 3.79, 18.19], [1.67, 0.31, 18.19], [0.11, 6.15, 19.0], [3.09, 2.05, 19.39], [0.0, 0.0, 19.42], [0.0, 4.1, 19.42], [2.74, 6.15, 19.46], [5.72, 2.05, 19.84], [4.15, 4.41, 20.65], [4.15, 7.89, 20.65], [1.23, 4.4, 21.06], [1.22, 7.93, 21.11], [2.8, 2.05, 21.9], [5.68, 6.1, 22.31], [2.93, 0.02, 22.29], [2.92, 4.09, 22.27], [0.12, 2.06, 22.42], [3.05, 6.12, 22.54], [4.49, 3.83, 23.59], [4.52, 0.25, 23.65], [1.59, 3.88, 23.95], [1.65, 0.28, 23.98], [5.57, 6.12, 24.75], [3.1, 2.11, 24.97], [0.12, 16.42, 25.35], [0.09, 4.14, 25.34], [3.07, 5.99, 25.02], [5.43, 2.08, 25.56], [4.1, 4.19, 26.71], [1.08, 8.85, 27.01], [3.85, 8.26, 6.79], [1.86, 12.2, 6.91], [0.12, 14.37, 7.47], [2.95, 10.29, 7.84], [5.5, 8.14, 7.82], [0.2, 12.35, 7.9], [2.79, 14.41, 7.75], [5.69, 10.25, 8.03], [4.08, 12.57, 8.99], [4.4, 15.96, 9.38], [1.12, 12.5, 9.65], [1.45, 16.21, 9.25], [2.85, 10.25, 10.35], [5.74, 14.39, 10.75], [2.89, 8.2, 10.74], [2.96, 12.31, 10.73], [0.15, 10.25, 10.74], [2.91, 14.34, 11.17], [4.59, 11.99, 11.98], [4.59, 8.52, 11.98], [1.67, 11.99, 12.41], [1.67, 8.52, 12.41], [0.11, 14.36, 13.22], [3.09, 10.25, 13.6], [0.0, 8.2, 13.64], [0.0, 12.3, 13.64], [2.74, 14.36, 13.67], [5.72, 10.25, 14.06], [4.15, 12.62, 14.87], [4.15, 16.09, 14.87], [1.24, 12.62, 15.3], [1.24, 16.09, 15.3], [2.81, 10.25, 16.11], [5.65, 14.36, 16.49], [2.91, 8.2, 16.53], [2.91, 12.3, 16.53], [0.18, 10.25, 16.57], [3.02, 14.36, 16.95], [4.59, 11.99, 17.76], [4.59, 8.52, 17.76], [1.67, 11.99, 18.19], [1.67, 8.52, 18.19], [0.11, 14.36, 19.0], [3.09, 10.25, 19.39], [0.0, 8.2, 19.42], [0.0, 12.3, 19.42], [2.74, 14.36, 19.46], [5.72, 10.25, 19.84], [4.15, 12.62, 20.65], [4.15, 16.09, 20.65], [1.21, 12.59, 21.11], [1.23, 16.12, 21.08], [2.74, 10.25, 22.09], [5.68, 14.42, 22.34], [2.91, 8.14, 22.31], [2.91, 12.35, 22.3], [0.04, 10.23, 22.34], [3.04, 14.39, 22.57], [4.5, 12.04, 23.63], [4.56, 8.44, 23.61], [1.82, 12.42, 24.1], [1.82, 8.03, 24.1], [5.66, 14.36, 24.81], [2.94, 10.18, 24.92], [0.1, 8.18, 25.2], [0.11, 12.26, 25.11], [3.03, 14.53, 25.05], [0.42, 10.25, 24.78], [3.98, 13.74, 27.14], [1.29, 15.35, 26.89], [4.02, 13.77, 38.01], [2.1, 13.77, 36.46], [3.09, 15.41, 34.04], [4.07, 13.77, 32.29], [3.09, 15.39, 30.51], [2.08, 13.73, 28.16], [4.02, 0.64, 38.01], [2.1, 0.64, 36.46], [3.09, 2.28, 34.04], [4.09, 0.66, 32.24], [3.18, 2.31, 30.4], [2.13, 0.55, 28.11], [1.11, 15.41, 38.01], [5.01, 15.41, 36.46], [0.18, 0.64, 34.04], [1.16, 15.42, 32.27], [0.19, 0.67, 30.47], [5.01, 15.33, 28.14], [4.02, 3.92, 38.01], [2.1, 3.92, 36.46], [3.09, 5.57, 34.04], [4.1, 3.92, 32.22], [3.1, 5.59, 30.45], [2.27, 3.98, 27.99], [1.11, 2.28, 38.01], [5.01, 2.28, 36.46], [0.18, 3.93, 34.04], [1.2, 2.29, 32.22], [0.23, 3.89, 30.42], [5.19, 2.23, 27.78], [4.02, 7.2, 38.01], [2.1, 7.2, 36.46], [3.09, 8.85, 34.04], [4.07, 7.2, 32.27], [3.07, 8.86, 30.52], [2.04, 7.31, 28.16], [1.11, 5.56, 38.01], [5.01, 5.56, 36.46], [0.18, 7.21, 34.04], [1.17, 5.55, 32.24], [0.17, 7.22, 30.51], [5.07, 5.58, 28.12], [4.02, 10.49, 38.01], [2.1, 10.48, 36.46], [3.09, 12.13, 34.04], [4.07, 10.48, 32.3], [3.05, 12.12, 30.55], [1.95, 10.49, 28.2], [1.11, 8.84, 38.01], [5.01, 8.84, 36.46], [0.18, 10.49, 34.04], [1.16, 8.84, 32.3], [0.14, 10.48, 30.55], [4.97, 8.87, 28.18], [1.11, 12.13, 38.01], [5.01, 12.12, 36.46], [0.18, 13.77, 34.04], [1.15, 12.13, 32.29], [0.16, 13.77, 30.53], [4.88, 12.14, 28.22]], "largest_force_eV_per_A": 0.058}, "notes_on_the_results": {"warnings": ["SrZrO₃'s bare levels, and so the dipole, are those of its partly filled plane, and may be far from a real surface's. So may the line-up, where the crystals hardly bond.", "The joined cell has rearranged, moving an atom of O in SrZrO₃ by 1.3 Å, and another search could end elsewhere.", "The crystals have begun to react or mix, and the values include that. These atoms have lost at least half of their shortest bonds to their own crystal, and are bonded to the other: 1 O of SrZrO₃ (from Zr to Hf)."]}, "run_times": ["structure search with the learned potential PET-MAD and D3 (200 atoms): 624 s on 16 vCPUs (AMD EPYC).", "r²SCAN+rVV10 potentials and edges of a bulk crystal in our DFT code (20 atoms): 7 s on 16 vCPUs (AMD EPYC).", "HSE06 band edges of a bulk crystal in our DFT code (20 atoms): 8 s on 60 vCPUs (AMD EPYC).", "r²SCAN+rVV10 relaxation of a slab in our DFT code, 5 runs (60 to 200 atoms): 38 to 2,822 s each on 16 vCPUs (AMD EPYC).", "r²SCAN+rVV10 single point of a slab in our DFT code, 2 runs (200 atoms): 224 to 547 s each on 60 vCPUs (AMD EPYC, Intel Xeon).", "r²SCAN+rVV10 single point of a slab in our DFT code, 3 runs (60 to 140 atoms): 45 to 231 s each on 16 vCPUs (AMD EPYC)."]}